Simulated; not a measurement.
{"series": "Clusters of 3 atoms on Mo(110)", "what_changes": "the metal", "about": "These values are gathered from the members' own records, and the series may have further members that aren't given here. A pair of members is compared in the methods that have both. The methods disagree on it if two put it in opposite orders, each by more than any stated margin, and it's otherwise too close to tell if one is within that margin. Signs are counted likewise. A percentage is null where the mean size is within the margin. Agreement between methods doesn't show that they're right.", "quantities": [{"quantity": "binding per atom, against lone adatoms, in eV", "methods_and_checks": ["Slab DFT in our DFT code, on the lowest flat and heaped clusters that a search with learned potentials and DFT found. Each semilocal method relaxed those, and any hybrid's or VASP's values are single points. A positive binding is a gain. One that breaks or much stretches a bond of the slab counts as reacted, and is used only where no other was found, or where most clusters react. A cluster is heaped if an atom sits on top of others, or stands over 1.2 Å above one and clearly further from the slab, so an upright one counts. Any other is called flat, and can be tilted, puckered or even three-dimensional. Either may be a saddle. This method missed our own marks against measurements. In r²SCAN+rVV10, dimers' binding on metals had a median error of 47% (0.09 eV; always guessing the measured median gives 34%), too strong in 6 of 14, with the right sign in 10 of 11 changes over 0.1 eV. Lone atoms' binding, nearly all on metals, had a median error of 26% (0.53 eV; always guessing the measured median gives 15%), too strong in 21 of 26, with the right sign in 48 of 62 changes over 0.1 eV. Whether the flat cluster of six is the lower gave the observed wetting in 50 of 59 pairs, and wrongly said 'wets' in 9 and 'does not wet' in 0, while guessing that metals alone are wetted gets 50. No nitride, silica or passivated face was among these. The search can miss a form's lowest cluster, and the slab, its mesh or a sheet's cell can be too small. A search of twice the effort from another seed, on 25 random pairs whose surface mostly stays intact, ended over 0.1 eV lower for 8 of 129 structures and as much higher for 1 (by at most 1.2 eV, or 11% of that one's binding against free atoms). It found 6 forms that the first hadn't, and missed 3. With a denser mesh (and a metal one layer thicker) or a wider sheet, the binding per atom of 12 clusters of four against free atoms moved by at most 0.09 eV (2%). Heaped less flat moved by at most 0.11 eV (10% of its mean size), but for one case whose new search missed the lowest heap, by 2.0 eV."], "members": [{"member": "Ag", "r²SCAN+rVV10": 0.11, "RPBE": 0.03, "PBEsol": 0.12}, {"member": "Al", "r²SCAN+rVV10": 0.24, "RPBE": 0.22, "PBEsol": 0.24}, {"member": "Au", "r²SCAN+rVV10": 0.06, "RPBE": -0.04, "PBEsol": 0.08}, {"member": "Bi", "r²SCAN+rVV10": -0.12, "RPBE": -0.12, "PBEsol": -0.08}, {"member": "Co", "r²SCAN+rVV10": 0.19, "RPBE": 0.07}, {"member": "Cu", "r²SCAN+rVV10": 0.2, "RPBE": 0.12, "PBEsol": 0.2}, {"member": "Fe", "r²SCAN+rVV10": 0.24, "RPBE": 0.19}, {"member": "In", "r²SCAN+rVV10": 0.17, "RPBE": 0.1, "PBEsol": 0.17}, {"member": "Ir", "r²SCAN+rVV10": 0.13, "RPBE": 0.07, "PBEsol": 0.17}, {"member": "Mg", "r²SCAN+rVV10": 0.07, "RPBE": 0.08, "PBEsol": 0.07}, {"member": "Mn", "r²SCAN+rVV10": 0.17, "RPBE": 0.18, "PBEsol": 0.29}, {"member": "Mo", "r²SCAN+rVV10": 0.27, "RPBE": 0.24, "PBEsol": 0.31}, {"member": "Nb", "note": "Its own record lists doubts.", "r²SCAN+rVV10": 0.42, "RPBE": 0.39, "PBEsol": 0.46}, {"member": "Ni", "r²SCAN+rVV10": 0.21, "RPBE": 0.15}, {"member": "Pd", "note": "Its own record lists doubts.", "r²SCAN+rVV10": 0.1, "RPBE": 0.04, "PBEsol": 0.12}, {"member": "Pt", "note": "Its own record lists doubts.", "r²SCAN+rVV10": 0.11, "RPBE": 0.03, "PBEsol": 0.14}, {"member": "Re", "r²SCAN+rVV10": 0.21, "RPBE": 0.15, "PBEsol": 0.23}, {"member": "Rh", "r²SCAN+rVV10": 0.1, "RPBE": 0.05, "PBEsol": 0.13}, {"member": "Ru", "r²SCAN+rVV10": 0.06, "RPBE": 0.02, "PBEsol": 0.09}, {"member": "Sb", "r²SCAN+rVV10": -0.16, "RPBE": -0.15, "PBEsol": -0.11}, {"member": "Sn", "note": "Its own record lists doubts.", "r²SCAN+rVV10": 0.12, "RPBE": 0.09, "PBEsol": 0.13}, {"member": "Ta", "r²SCAN+rVV10": 0.5, "RPBE": 0.44, "PBEsol": 0.52}, {"member": "Ti", "r²SCAN+rVV10": 0.18, "RPBE": 0.25, "PBEsol": 0.32}, {"member": "W", "r²SCAN+rVV10": 0.37, "RPBE": 0.33, "PBEsol": 0.41}, {"member": "Zn", "r²SCAN+rVV10": 0.17, "RPBE": 0.08, "PBEsol": 0.16}], "agreement": {"margin": 0.04, "RPBE against r²SCAN+rVV10": {"on_each_member's_sign": {"agree": 20, "disagree": 0, "too_close_to_tell": 5}, "on_each_pair's_order": {"agree": 209, "disagree": 1, "too_close_to_tell": 90}, "mean_difference": -0.0444, "mean_absolute_difference_as_percent_of_the_mean_size": 28.0, "mean_absolute_difference_in_changes_between_members_as_percent_of_their_mean_size": 30.3}, "PBEsol against r²SCAN+rVV10": {"on_each_member's_sign": {"agree": 22, "disagree": 0}, "on_each_pair's_order": {"agree": 167, "disagree": 2, "too_close_to_tell": 62}, "mean_difference": 0.0314, "mean_absolute_difference_as_percent_of_the_mean_size": 17.6, "mean_absolute_difference_in_changes_between_members_as_percent_of_their_mean_size": 21.7}}}, {"quantity": "energy per atom over the bulk metal, in eV", "methods_and_checks": ["Slab DFT in our DFT code, on the lowest flat and heaped clusters that a search with learned potentials and DFT found. Each semilocal method relaxed those, and any hybrid's or VASP's values are single points. A positive binding is a gain. One that breaks or much stretches a bond of the slab counts as reacted, and is used only where no other was found, or where most clusters react. A cluster is heaped if an atom sits on top of others, or stands over 1.2 Å above one and clearly further from the slab, so an upright one counts. Any other is called flat, and can be tilted, puckered or even three-dimensional. Either may be a saddle. This method missed our own marks against measurements. In r²SCAN+rVV10, dimers' binding on metals had a median error of 47% (0.09 eV; always guessing the measured median gives 34%), too strong in 6 of 14, with the right sign in 10 of 11 changes over 0.1 eV. Lone atoms' binding, nearly all on metals, had a median error of 26% (0.53 eV; always guessing the measured median gives 15%), too strong in 21 of 26, with the right sign in 48 of 62 changes over 0.1 eV. Whether the flat cluster of six is the lower gave the observed wetting in 50 of 59 pairs, and wrongly said 'wets' in 9 and 'does not wet' in 0, while guessing that metals alone are wetted gets 50. No nitride, silica or passivated face was among these. The search can miss a form's lowest cluster, and the slab, its mesh or a sheet's cell can be too small. A search of twice the effort from another seed, on 25 random pairs whose surface mostly stays intact, ended over 0.1 eV lower for 8 of 129 structures and as much higher for 1 (by at most 1.2 eV, or 11% of that one's binding against free atoms). It found 6 forms that the first hadn't, and missed 3. With a denser mesh (and a metal one layer thicker) or a wider sheet, the binding per atom of 12 clusters of four against free atoms moved by at most 0.09 eV (2%). Heaped less flat moved by at most 0.11 eV (10% of its mean size), but for one case whose new search missed the lowest heap, by 2.0 eV."], "members": [{"member": "Ag", "r²SCAN+rVV10": -0.01, "RPBE": -0.27, "PBEsol": -0.08}, {"member": "Al", "r²SCAN+rVV10": -0.71, "RPBE": -0.6, "PBEsol": -0.65}, {"member": "Au", "r²SCAN+rVV10": -0.38, "RPBE": -0.65, "PBEsol": -0.42}, {"member": "Co", "r²SCAN+rVV10": 0.47, "RPBE": 0.33}, {"member": "Cu", "r²SCAN+rVV10": 0.18, "RPBE": -0.03, "PBEsol": 0.13}, {"member": "Fe", "r²SCAN+rVV10": 0.42, "RPBE": 0.31}, {"member": "Ir", "r²SCAN+rVV10": 0.03, "RPBE": -0.23, "PBEsol": 0.07}, {"member": "Mg", "r²SCAN+rVV10": -0.57, "RPBE": -0.44, "PBEsol": -0.57}, {"member": "Mo", "r²SCAN+rVV10": 0.87, "RPBE": 0.7, "PBEsol": 0.88}, {"member": "Nb", "note": "Its own record lists doubts.", "r²SCAN+rVV10": 0.34, "RPBE": 0.3, "PBEsol": 0.4}, {"member": "Ni", "r²SCAN+rVV10": 0.15, "RPBE": -0.11}, {"member": "Pd", "note": "Its own record lists doubts.", "r²SCAN+rVV10": -0.47, "RPBE": -0.71, "PBEsol": -0.49}, {"member": "Pt", "note": "Its own record lists doubts.", "r²SCAN+rVV10": -0.66, "RPBE": -0.89, "PBEsol": -0.62}, {"member": "Re", "r²SCAN+rVV10": 1.25, "RPBE": 1.02, "PBEsol": 1.26}, {"member": "Rh", "r²SCAN+rVV10": -0.3, "RPBE": -0.51, "PBEsol": -0.24}, {"member": "Ru", "r²SCAN+rVV10": 0.4, "RPBE": 0.19, "PBEsol": 0.48}, {"member": "Ta", "r²SCAN+rVV10": 0.73, "RPBE": 0.62, "PBEsol": 0.7}, {"member": "Ti", "r²SCAN+rVV10": -0.15, "RPBE": -0.11, "PBEsol": -0.14}, {"member": "W", "r²SCAN+rVV10": 1.48, "RPBE": 1.24, "PBEsol": 1.39}, {"member": "Zn", "r²SCAN+rVV10": -0.39, "RPBE": -0.48, "PBEsol": -0.4}], "agreement": {"margin": 0.04, "RPBE against r²SCAN+rVV10": {"on_each_member's_sign": {"agree": 16, "disagree": 1, "too_close_to_tell": 3}, "on_each_pair's_order": {"agree": 171, "disagree": 9, "too_close_to_tell": 10}, "mean_difference": -0.15, "mean_absolute_difference_as_percent_of_the_mean_size": 35.7, "mean_absolute_difference_in_changes_between_members_as_percent_of_their_mean_size": 18.7}, "PBEsol against r²SCAN+rVV10": {"on_each_member's_sign": {"agree": 15, "disagree": 0, "too_close_to_tell": 2}, "on_each_pair's_order": {"agree": 133, "disagree": 0, "too_close_to_tell": 3}, "mean_difference": 0.00353, "mean_absolute_difference_as_percent_of_the_mean_size": 7.6, "mean_absolute_difference_in_changes_between_members_as_percent_of_their_mean_size": 7.6}}}, {"quantity": "heaped less flat, for the whole cluster (positive if flat is lower), in eV", "methods_and_checks": ["Slab DFT in our DFT code, on the lowest flat and heaped clusters that a search with learned potentials and DFT found. Each semilocal method relaxed those, and any hybrid's or VASP's values are single points. A positive binding is a gain. One that breaks or much stretches a bond of the slab counts as reacted, and is used only where no other was found, or where most clusters react. A cluster is heaped if an atom sits on top of others, or stands over 1.2 Å above one and clearly further from the slab, so an upright one counts. Any other is called flat, and can be tilted, puckered or even three-dimensional. Either may be a saddle. This method missed our own marks against measurements. In r²SCAN+rVV10, dimers' binding on metals had a median error of 47% (0.09 eV; always guessing the measured median gives 34%), too strong in 6 of 14, with the right sign in 10 of 11 changes over 0.1 eV. Lone atoms' binding, nearly all on metals, had a median error of 26% (0.53 eV; always guessing the measured median gives 15%), too strong in 21 of 26, with the right sign in 48 of 62 changes over 0.1 eV. Whether the flat cluster of six is the lower gave the observed wetting in 50 of 59 pairs, and wrongly said 'wets' in 9 and 'does not wet' in 0, while guessing that metals alone are wetted gets 50. No nitride, silica or passivated face was among these. The search can miss a form's lowest cluster, and the slab, its mesh or a sheet's cell can be too small. A search of twice the effort from another seed, on 25 random pairs whose surface mostly stays intact, ended over 0.1 eV lower for 8 of 129 structures and as much higher for 1 (by at most 1.2 eV, or 11% of that one's binding against free atoms). It found 6 forms that the first hadn't, and missed 3. With a denser mesh (and a metal one layer thicker) or a wider sheet, the binding per atom of 12 clusters of four against free atoms moved by at most 0.09 eV (2%). Heaped less flat moved by at most 0.11 eV (10% of its mean size), but for one case whose new search missed the lowest heap, by 2.0 eV."], "members": [{"member": "Al", "r²SCAN+rVV10": 2.07, "RPBE": 1.68}, {"member": "Au", "r²SCAN+rVV10": 1.35, "RPBE": 0.94, "PBEsol": 1.34}, {"member": "Bi", "r²SCAN+rVV10": 3.21, "RPBE": 2.77, "PBEsol": 3.08}, {"member": "In", "r²SCAN+rVV10": 1.41, "RPBE": 1.02, "PBEsol": 1.4}, {"member": "Ir", "r²SCAN+rVV10": 3.3, "RPBE": 2.89, "PBEsol": 3.29}, {"member": "Sb", "r²SCAN+rVV10": 3.02, "RPBE": 2.65, "PBEsol": 2.92}, {"member": "Zn", "r²SCAN+rVV10": 1.38, "RPBE": 0.94, "PBEsol": 1.32}], "agreement": {"margin": 0.05, "all methods": {"on_each_member's_sign": {"agree": 7, "disagree": 0}, "on_each_pair's_order": {"agree": 19, "disagree": 0, "too_close_to_tell": 2}}, "RPBE against r²SCAN+rVV10": {"on_each_member's_sign": {"agree": 7, "disagree": 0}, "on_each_pair's_order": {"agree": 19, "disagree": 0, "too_close_to_tell": 2}, "mean_difference": -0.407, "mean_absolute_difference_as_percent_of_the_mean_size": 18.1, "mean_absolute_difference_in_changes_between_members_as_percent_of_their_mean_size": 3.0}, "PBEsol against r²SCAN+rVV10": {"on_each_member's_sign": {"agree": 6, "disagree": 0}, "on_each_pair's_order": {"agree": 13, "disagree": 0, "too_close_to_tell": 2}, "mean_difference": -0.0533, "mean_absolute_difference_as_percent_of_the_mean_size": 2.3, "mean_absolute_difference_in_changes_between_members_as_percent_of_their_mean_size": 5.5}}}]}